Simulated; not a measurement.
{"series": "The 180° wall on (21-30), an IDB* with a kink every 2½ cells, whose step moves those kinks, in AlN, with B in place of Al, neutral, at (0.333, 0.667, 0) of the non-polar parent's cell", "what_changes": "the cell's width", "about": "These values are gathered from the members' own records, and the series may have further members that aren't given here. A pair of members is compared in the methods that have both. The methods disagree on it if two put it in opposite orders, each by more than any stated margin, and it's otherwise too close to tell if one is within that margin. Signs are counted likewise. A percentage is null where the mean size is within the margin. Agreement between methods doesn't show that they're right.", "quantities": [{"quantity": "the defect's binding energy to the wall, in eV", "methods_and_checks": ["Plane-wave PAW DFT at 0 K in the DFT code. The structures are r²SCAN+rVV10's, and the other methods are single points on those, scaled to their own lattices. No measured binding energy was found. In cells of 1.5 to 2.25 times the area, those of 54 cases in wurtzites changed on average by 7% of their mean size (one more took another form), three in PbTiO₃ by 27% and nine in HfO₂ by 23%."], "members": [{"member": "one defect to 82 Å²", "r²SCAN+rVV10": 0.217, "r²SCAN": 0.223, "PBEsol": 0.199, "LDA": 0.197, "HSE06": 0.223}, {"member": "one defect to 123 Å²", "r²SCAN+rVV10": 0.217, "r²SCAN": 0.223, "PBEsol": 0.2, "LDA": 0.197, "HSE06": 0.223}], "agreement": {"margin": 0.02, "all methods": {"on_each_member's_sign": {"agree": 2, "disagree": 0}, "on_each_pair's_order": {"agree": 0, "disagree": 0, "too_close_to_tell": 1}}, "r²SCAN against r²SCAN+rVV10": {"on_each_member's_sign": {"agree": 2, "disagree": 0}, "on_each_pair's_order": {"agree": 0, "disagree": 0, "too_close_to_tell": 1}, "mean_difference": 0.006, "mean_absolute_difference_as_percent_of_the_mean_size": 2.8, "mean_absolute_difference_in_changes_between_members_as_percent_of_their_mean_size": null}, "PBEsol against r²SCAN+rVV10": {"on_each_member's_sign": {"agree": 2, "disagree": 0}, "on_each_pair's_order": {"agree": 0, "disagree": 0, "too_close_to_tell": 1}, "mean_difference": -0.0175, "mean_absolute_difference_as_percent_of_the_mean_size": 8.1, "mean_absolute_difference_in_changes_between_members_as_percent_of_their_mean_size": null}, "LDA against r²SCAN+rVV10": {"on_each_member's_sign": {"agree": 2, "disagree": 0}, "on_each_pair's_order": {"agree": 0, "disagree": 0, "too_close_to_tell": 1}, "mean_difference": -0.02, "mean_absolute_difference_as_percent_of_the_mean_size": 9.2, "mean_absolute_difference_in_changes_between_members_as_percent_of_their_mean_size": null}, "HSE06 against r²SCAN+rVV10": {"on_each_member's_sign": {"agree": 2, "disagree": 0}, "on_each_pair's_order": {"agree": 0, "disagree": 0, "too_close_to_tell": 1}, "mean_difference": 0.006, "mean_absolute_difference_as_percent_of_the_mean_size": 2.8, "mean_absolute_difference_in_changes_between_members_as_percent_of_their_mean_size": null}}}, {"quantity": "the barrier of the step through the defect, as the mean of its two directions, less the clean wall's, in eV", "methods_and_checks": ["Plane-wave PAW DFT at 0 K in the DFT code. The structures are r²SCAN+rVV10's, and the other methods are single points on those, scaled to their own lattices. These barriers are for a periodic cell, and none has been checked against a measurement. In AlN eight defects' effects on one changed by 100% of their mean size, on average, in a cell of twice the area."], "members": [{"member": "one defect to 82 Å²", "r²SCAN+rVV10": -0.311, "r²SCAN": -0.318, "PBEsol": -0.21, "LDA": -0.206, "HSE06": -0.267}, {"member": "one defect to 123 Å²", "r²SCAN+rVV10": -0.269, "r²SCAN": -0.274, "PBEsol": -0.172, "LDA": -0.162, "HSE06": -0.223}], "agreement": {"margin": 0.02, "all methods": {"on_each_member's_sign": {"agree": 2, "disagree": 0}, "on_each_pair's_order": {"agree": 1, "disagree": 0}}, "r²SCAN against r²SCAN+rVV10": {"on_each_member's_sign": {"agree": 2, "disagree": 0}, "on_each_pair's_order": {"agree": 1, "disagree": 0}, "mean_difference": -0.006, "mean_absolute_difference_as_percent_of_the_mean_size": 2.1, "mean_absolute_difference_in_changes_between_members_as_percent_of_their_mean_size": 4.8}, "PBEsol against r²SCAN+rVV10": {"on_each_member's_sign": {"agree": 2, "disagree": 0}, "on_each_pair's_order": {"agree": 1, "disagree": 0}, "mean_difference": 0.099, "mean_absolute_difference_as_percent_of_the_mean_size": 34.1, "mean_absolute_difference_in_changes_between_members_as_percent_of_their_mean_size": 9.5}, "LDA against r²SCAN+rVV10": {"on_each_member's_sign": {"agree": 2, "disagree": 0}, "on_each_pair's_order": {"agree": 1, "disagree": 0}, "mean_difference": 0.106, "mean_absolute_difference_as_percent_of_the_mean_size": 36.6, "mean_absolute_difference_in_changes_between_members_as_percent_of_their_mean_size": 4.8}, "HSE06 against r²SCAN+rVV10": {"on_each_member's_sign": {"agree": 2, "disagree": 0}, "on_each_pair's_order": {"agree": 1, "disagree": 0}, "mean_difference": 0.045, "mean_absolute_difference_as_percent_of_the_mean_size": 15.5, "mean_absolute_difference_in_changes_between_members_as_percent_of_their_mean_size": 4.8}}}, {"quantity": "the highest climb to pass the defect, in the harder direction, less the clean wall's barrier, in eV", "methods_and_checks": ["Plane-wave PAW DFT at 0 K in the DFT code. The structures are r²SCAN+rVV10's, and the other methods are single points on those, scaled to their own lattices. These barriers are for a periodic cell, and none has been checked against a measurement. In AlN eight defects' effects on one changed by 100% of their mean size, on average, in a cell of twice the area."], "members": [{"member": "one defect to 82 Å²", "r²SCAN+rVV10": 0.217, "r²SCAN": 0.223, "PBEsol": 0.2, "LDA": 0.197, "HSE06": 0.223}, {"member": "one defect to 123 Å²", "r²SCAN+rVV10": 0.217, "r²SCAN": 0.223, "PBEsol": 0.2, "LDA": 0.198, "HSE06": 0.223}], "agreement": {"margin": 0.02, "all methods": {"on_each_member's_sign": {"agree": 2, "disagree": 0}, "on_each_pair's_order": {"agree": 0, "disagree": 0, "too_close_to_tell": 1}}, "r²SCAN against r²SCAN+rVV10": {"on_each_member's_sign": {"agree": 2, "disagree": 0}, "on_each_pair's_order": {"agree": 0, "disagree": 0, "too_close_to_tell": 1}, "mean_difference": 0.006, "mean_absolute_difference_as_percent_of_the_mean_size": 2.8, "mean_absolute_difference_in_changes_between_members_as_percent_of_their_mean_size": null}, "PBEsol against r²SCAN+rVV10": {"on_each_member's_sign": {"agree": 2, "disagree": 0}, "on_each_pair's_order": {"agree": 0, "disagree": 0, "too_close_to_tell": 1}, "mean_difference": -0.017, "mean_absolute_difference_as_percent_of_the_mean_size": 7.8, "mean_absolute_difference_in_changes_between_members_as_percent_of_their_mean_size": null}, "LDA against r²SCAN+rVV10": {"on_each_member's_sign": {"agree": 2, "disagree": 0}, "on_each_pair's_order": {"agree": 0, "disagree": 0, "too_close_to_tell": 1}, "mean_difference": -0.0195, "mean_absolute_difference_as_percent_of_the_mean_size": 9.0, "mean_absolute_difference_in_changes_between_members_as_percent_of_their_mean_size": null}, "HSE06 against r²SCAN+rVV10": {"on_each_member's_sign": {"agree": 2, "disagree": 0}, "on_each_pair's_order": {"agree": 0, "disagree": 0, "too_close_to_tell": 1}, "mean_difference": 0.006, "mean_absolute_difference_as_percent_of_the_mean_size": 2.8, "mean_absolute_difference_in_changes_between_members_as_percent_of_their_mean_size": null}}}]}